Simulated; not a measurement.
{"property": "how strain changes a point defect's energies", "host": "rock-salt MgO", "formula": "MgO", "defect": "B on a site of Mg paired with Na on a site of Mg", "symbol": "B_Mg–Na_Mg", "method": "Plane-wave PAW DFT, in a supercell of 160 sites with one k-point away from Γ, Gaussian smearing of 0.01 eV and no symmetry, at 0 K and without vibrations, dispersion or spin–orbit coupling. Each charge starts from its own lowest site, structure and spin, which a search of many sites, rebonded shapes and random moves had found in r²SCAN and HSE06, without strain and with an older build. HSE06 relaxed the atoms to 0.005 eV/Å without strain, and to 0.01 at each strain of the series. DD-r²SCAN and r²SCAN each moved the atoms again, without strain. Each method has its own lattice and elastic constants, and its cutoff's middle is 510 eV in HSE06, 570 eV in DD-r²SCAN and 570 eV in r²SCAN. DD-r²SCAN is a dielectric-dependent global hybrid on r²SCAN, whose 33.3% of exact exchange is the inverse of r²SCAN's optical permittivity. G₀W₀ gives only the slope of the host's gap, on r²SCAN's orbitals and lattice and among 6×6×6 k-points. Each relaxed cell was searched for lower electronic states, with an open shell's net spin held. A strained one starts from the unstrained structure and magnetic order, so another form may come lower under strain. Dipoles come from the stress less the perfect supercell's, averaged over the defect's own symmetry. Charged formation energies have Kumagai and Oba's correction, with r²SCAN's static permittivity and its slope in the strain. Their dipoles take the band edge's own slope, in place of the program's estimated offset.", "known_error": "Against measurements, and as a share of their mean size, HSE06 missed the volumes of 12 dopants in Si, Ge, GaAs and diamond by 20% on average, the pressure shifts of 16 levels in Si, Ge, GaAs and InP by 19%, and the traceless dipoles of 6 defects in Si and diamond by 26%, with every clear sign right. Most of those levels' shifts are largely the band's own. No other host was checked, and so no oxide or nitride.", "definitions": "Strain and stress are positive in tension. The conventional cell's a lies along x and its b in the plane of x and y, and tensors are listed as xx, yy, zz, yz, xz and xy. The elastic dipole is minus the formation energy's slope in the strain, with the atoms' chemical potentials fixed. The relaxation volume is that energy's slope in the pressure, where 1 Å³ is 6.24 meV/GPa. It's the crystal's change of volume at a fixed number of sites. An atom's listed neighbours are only its nearest, and may leave out bonds that are over about a tenth longer. A charged defect's values depend on where its electrons go, and have the Fermi level tied to the valence band's top unless they name the conduction band. Where a strain splits either edge, dipoles and slopes take its mean, while the series takes the highest valence state and the lowest conduction one. Under biaxial strain the crystal is a film on the named plane with a free face, and under uniaxial stress a bar along the named direction with free sides, both by linear elasticity. Slopes are for the printed orientation under each equivalent plane or direction. The series takes at each sign the one that lowers the energy most, as if the defect could turn. Each charge is oriented and turned by itself, so the difference of two charges' printed slopes needn't be a level's.", "notes": ["By the search it can also take the charge -2, at which it wasn't strained.", "All the methods share a supercell and k-point that needn't have the host's symmetry. Where an unpaired electron has nearly equal orbitals to choose from, that can pick one or turn the dipole."], "host_crystal": {"space_group": "Fm-3m", "a_b_c_Å": {"HSE06": [4.202, 4.202, 4.202], "DD-r²SCAN": [4.166, 4.166, 4.166], "r²SCAN": [4.204, 4.204, 4.204]}, "volume_per_atom_Å3": {"HSE06": 9.27, "DD-r²SCAN": 9.04, "r²SCAN": 9.29}, "bulk_modulus_GPa": {"HSE06": 167, "DD-r²SCAN": 181, "r²SCAN": 167}, "elastic_constants_in_HSE06_GPa": {"C11": 306, "C12": 97, "C44": 155}, "band_gap_eV": {"HSE06": 6.55, "DD-r²SCAN": 8.94, "r²SCAN": 5.69}, "gap_under_pressure_meV_per_GPa": {"HSE06": 64.5, "DD-r²SCAN": 64.7, "r²SCAN": 61.2, "G₀W₀": 73.0}, "dipole_to_add_per_unit_charge_for_the_conduction_band_in_HSE06_eV": [10.8, 10.8, 10.8, 0.0, 0.0, 0.0]}, "states": [{"charge": 1, "net_spin_μB": 1, "structure_in_HSE06": {"point_group_within_0.04_Å": "1", "in_words": "One B lies between the sites, with 3 O at 1.38 to 1.40 Å. One Na has 6 O at 2.19 to 2.27 Å and 11 Mg at 2.95 to 3.06 Å, and lies on a site of Mg, which in the perfect crystal has 6 neighbours at a mean 2.10 Å. A site of Mg, which in the perfect crystal has 6 neighbours at a mean 2.10 Å, is empty, with 3 O at 1.76 to 1.83 Å and 3 O at 2.22 to 2.26 Å from its middle. The host's other largest moves are O by 0.39 Å and O by 0.36 Å. The largest moments, in μB, are 0.73 on O.", "nearest_atoms_Å": ["B -1.09 -0.34 -0.36", "Na 1.59 1.21 0.18", "O -0.66 0.89 0.10", "O -2.33 -0.82 0.08", "O -0.58 -0.81 -1.58", "O 1.58 1.21 2.38", "O 1.57 1.21 -2.02", "O -0.48 -0.88 2.40", "O 1.57 3.43 0.17", "O 3.82 1.23 0.17", "O 1.73 -1.05 0.19", "O -0.51 -3.12 0.18", "Mg -0.47 1.33 -2.02", "Mg 1.59 3.30 2.26", "Mg 3.68 1.23 2.27", "Mg 1.64 -0.86 -1.93", "Mg 3.69 1.24 -1.91", "Mg -0.48 1.16 2.33", "Mg 3.68 3.31 0.18", "Mg 1.61 3.33 -1.91"]}, "Bader_charges_and_volumes_in_HSE06": "B +2.39 e and 1.6 Å³; Na +0.84 e and 6.4 Å³; the perfect host's Mg +1.74 e and 4.5 Å³; the perfect host's O -1.74 e and 14.1 Å³", "elastic_dipole_eV": {"HSE06": [7.7, 10.0, 10.5, -1.8, 3.0, 0.6], "DD-r²SCAN": [7.5, 10.1, 10.5, -1.8, 3.0, 0.1], "r²SCAN": [7.1, 9.1, 8.7, -2.0, 3.8, -0.5]}, "relaxation_volume_Å3": {"HSE06": 9.0, "DD-r²SCAN": 8.3, "r²SCAN": 8.0}, "relaxation_volume_with_the_Fermi_level_at_the_conduction_band_Å3": {"HSE06": 19.4, "DD-r²SCAN": 18.7, "r²SCAN": 17.8}, "slopes_of_the_formation_energy": {"meV_per_%_of_biaxial_strain": {"(0 0 1)": {"HSE06": -110, "DD-r²SCAN": -113, "r²SCAN": -108}, "(0 1 0)": {"HSE06": -118, "DD-r²SCAN": -120, "r²SCAN": -103}, "(1 0 0)": {"HSE06": -156, "DD-r²SCAN": -161, "r²SCAN": -135}}, "meV_per_%_of_strain_under_uniaxial_stress": {"[1 1 0]": {"HSE06": -59, "DD-r²SCAN": -54, "r²SCAN": -47}, "[1 -1 0]": {"HSE06": -46, "DD-r²SCAN": -52, "r²SCAN": -56}, "[1 0 -1]": {"HSE06": -25, "DD-r²SCAN": -25, "r²SCAN": -9}, "[0 1 1]": {"HSE06": -55, "DD-r²SCAN": -56, "r²SCAN": -43}, "[1 0 1]": {"HSE06": -87, "DD-r²SCAN": -88, "r²SCAN": -88}, "[0 1 -1]": {"HSE06": -93, "DD-r²SCAN": -95, "r²SCAN": -85}}}}, {"charge": 0, "net_spin_μB": 0, "structure_in_HSE06": {"point_group_within_0.1_Å": "m", "in_words": "One Na has 6 O at 2.15 to 2.24 Å, 1 B at 2.44 Å and 11 Mg at 2.86 to 3.11 Å, and lies on a site of Mg, which in the perfect crystal has 6 neighbours at a mean 2.10 Å. One B has 3 O at 1.39 to 1.42 Å, and lies 0.89 Å from a site of Mg, which in the perfect crystal has 6 neighbours at a mean 2.10 Å. The host's other largest moves are O by 0.40 Å, O by 0.39 Å and O by 0.30 Å.", "nearest_atoms_Å": ["B 0.84 0.84 -0.28", "Na -0.84 -0.84 0.28", "O 1.35 -0.37 0.17", "O -0.38 1.35 0.17", "O 1.27 1.27 -1.56", "O -2.98 -0.74 0.25", "O -0.74 -2.98 0.26", "O -0.75 -0.75 2.47", "O -0.74 -0.75 -1.96", "Mg 1.34 -0.85 -1.95", "Mg -0.85 1.34 -1.95", "Mg -2.86 -2.86 0.26", "Mg -0.76 -2.85 2.36", "Mg -2.84 -0.76 2.35", "Mg -0.77 -2.87 -1.84", "Mg -2.86 -0.78 -1.84", "Mg -0.68 1.32 2.40", "Mg 1.31 -2.98 0.26", "Mg -2.97 1.31 0.26", "Mg 1.32 -0.68 2.40"]}, "Bader_charges_and_volumes_in_HSE06": "Na +0.83 e and 6.2 Å³; B +2.39 e and 1.6 Å³", "elastic_dipole_eV": {"HSE06": [6.4, 6.4, 7.6, 2.0, 2.0, 3.6], "DD-r²SCAN": [6.2, 6.2, 7.5, 2.0, 2.0, 3.8], "r²SCAN": [6.0, 6.0, 7.2, 2.0, 2.0, 3.6]}, "relaxation_volume_Å3": {"HSE06": 6.6, "DD-r²SCAN": 5.9, "r²SCAN": 6.1}, "slopes_of_the_formation_energy": {"meV_per_%_of_biaxial_strain": {"(0 0 1)": {"HSE06": -80, "DD-r²SCAN": -79, "r²SCAN": -76}, "(0 1 0), (1 0 0)": {"HSE06": -100, "DD-r²SCAN": -99, "r²SCAN": -95}}, "meV_per_%_of_strain_under_uniaxial_stress": {"[1 1 0]": {"HSE06": -76, "DD-r²SCAN": -77, "r²SCAN": -74}, "[1 -1 0]": {"HSE06": 0, "DD-r²SCAN": 3, "r²SCAN": 2}, "[1 0 -1], [0 1 -1]": {"HSE06": -27, "DD-r²SCAN": -25, "r²SCAN": -25}, "[0 1 1], [1 0 1]": {"HSE06": -68, "DD-r²SCAN": -68, "r²SCAN": -66}}}}, {"charge": -1, "net_spin_μB": 1, "structure_in_HSE06": {"point_group_within_0.04_Å": "m", "in_words": "One B has 3 O at 1.52 to 1.57 Å, and lies 0.67 Å from a site of Mg, which in the perfect crystal has 6 neighbours at a mean 2.10 Å. One Na has 6 O at 2.17 to 2.23 Å, 1 B at 2.55 Å and 11 Mg at 2.89 to 3.02 Å, and lies on a site of Mg, which in the perfect crystal has 6 neighbours at a mean 2.10 Å. The host's other largest moves are O by 0.31 Å and O by 0.30 Å. The largest moments, in μB, are 0.51 on B.", "nearest_atoms_Å": ["Na 0.89 0.89 0.20", "B -0.89 -0.89 -0.20", "O 0.55 -1.27 0.09", "O -1.27 0.55 0.09", "O -1.18 -1.18 -1.72", "O 3.06 0.83 0.20", "O 0.83 3.06 0.20", "O 0.83 0.83 2.41", "O 0.85 0.85 -2.03", "Mg 0.89 -1.23 -1.96", "Mg -1.23 0.89 -1.96", "Mg 2.94 2.93 0.21", "Mg 0.83 2.91 2.29", "Mg 2.91 0.83 2.29", "Mg 2.93 0.85 -1.89", "Mg 0.85 2.94 -1.90", "Mg 2.98 -1.23 0.20", "Mg -1.23 2.99 0.19", "Mg -1.24 0.74 2.30", "Mg 0.74 -1.24 2.31"]}, "Bader_charges_and_volumes_in_HSE06": "B +1.67 e and 4.8 Å³; Na +0.83 e and 6.1 Å³", "elastic_dipole_eV": {"HSE06": [7.3, 7.3, 7.7, -2.8, -2.8, 4.1], "DD-r²SCAN": [7.0, 7.0, 7.6, -2.9, -2.9, 4.3], "r²SCAN": [6.8, 6.8, 7.3, -2.8, -2.8, 4.1]}, "relaxation_volume_Å3": {"HSE06": 7.2, "DD-r²SCAN": 6.4, "r²SCAN": 6.7}, "relaxation_volume_with_the_Fermi_level_at_the_conduction_band_Å3": {"HSE06": -3.2, "DD-r²SCAN": -4.0, "r²SCAN": -3.1}, "slopes_of_the_formation_energy": {"meV_per_%_of_biaxial_strain": {"(0 0 1)": {"HSE06": -97, "DD-r²SCAN": -95, "r²SCAN": -91}, "(0 1 0), (1 0 0)": {"HSE06": -104, "DD-r²SCAN": -104, "r²SCAN": -99}}, "meV_per_%_of_strain_under_uniaxial_stress": {"[1 1 0]": {"HSE06": -89, "DD-r²SCAN": -90, "r²SCAN": -86}, "[1 -1 0]": {"HSE06": -3, "DD-r²SCAN": 1, "r²SCAN": 0}, "[1 0 -1], [0 1 -1]": {"HSE06": -79, "DD-r²SCAN": -80, "r²SCAN": -76}, "[0 1 1], [1 0 1]": {"HSE06": -20, "DD-r²SCAN": -18, "r²SCAN": -18}}}}], "levels": [{"transition": "(+1/0)", "notes": ["In r²SCAN it lies outside the gap."], "above_the_valence_band_eV": {"HSE06": 0.31, "DD-r²SCAN": 1.39, "r²SCAN": -0.29}, "growth_of_its_distance_from_the_valence_band_meV_per_GPa": {"HSE06": -15, "DD-r²SCAN": -15, "r²SCAN": -12}, "growth_of_its_distance_from_the_conduction_band_meV_per_GPa": {"HSE06": 80, "DD-r²SCAN": 80, "r²SCAN": 73}}, {"transition": "(0/-1)", "above_the_valence_band_eV": {"HSE06": 6.33, "DD-r²SCAN": 7.42, "r²SCAN": 5.38}, "growth_of_its_distance_from_the_valence_band_meV_per_GPa": {"HSE06": 4, "DD-r²SCAN": 3, "r²SCAN": 3}, "growth_of_its_distance_from_the_conduction_band_meV_per_GPa": {"HSE06": 61, "DD-r²SCAN": 61, "r²SCAN": 58}}], "agreement_of_the_methods": "Each of the defect's volumes and slopes has 3 methods. Of the 27 that aren't close to zero, they agree on every sign, and their range is a median 9% of the largest size. They agree on the order of the charges' volumes.", "series_in_HSE06": {"hydrostatic_pressure": {"volume_change_%": [-1.5, 0.0, 1.5], "pressure_GPa": [2.59, 0.0, -2.42], "band_gap_eV": [6.718, 6.554, 6.395], "charge_+1": {"change_in_formation_energy_meV": [138, 0, -144], "the_same_at_the_conduction_band_meV": [301, 0, -303], "mean_distance_from_B_to_its_3_nearest_O_Å": [1.394, 1.394, 1.394], "mean_distance_from_Na_to_its_6_nearest_O_Å": [2.217, 2.232, 2.246]}, "charge_0": {"change_in_formation_energy_meV": [99, 0, -106], "mean_distance_from_Na_to_its_6_nearest_O_Å": [2.188, 2.201, 2.215], "mean_distance_from_B_to_its_3_nearest_O_Å": [1.401, 1.401, 1.401]}, "charge_-1": {"change_in_formation_energy_meV": [107, 0, -113], "mean_distance_from_B_to_its_3_nearest_O_Å": [1.536, 1.535, 1.535], "mean_distance_from_Na_to_its_6_nearest_O_Å": [2.18, 2.193, 2.206]}, "(+1/0)_above_the_valence_band_eV": [0.275, 0.313, 0.351], "(0/-1)_above_the_valence_band_eV": [6.336, 6.328, 6.321]}, "biaxial_strain_on_(0 0 1)_unless_another_is_named": {"strain_%": [-2.0, -1.0, 0.0, 1.0, 2.0], "stress_GPa": [-7.76, -3.63, 0.0, 3.2, 6.02], "volume_change_per_unit_strain": 1.36, "band_gap_eV": [6.792, 6.671, 6.554, 6.392, 6.232], "rise_of_the_valence_top_beyond_its_mean_slope_meV": [51, 29, 0, 15, 28], "charge_+1": {"plane": ["(0 0 1)", "(0 0 1)", null, "(1 0 0)", "(1 0 0)"], "change_in_formation_energy_meV": [244, 133, 0, -149, -313], "the_same_at_the_conduction_band_meV": [481, 249, 0, -311, -635], "mean_distance_from_B_to_its_3_nearest_O_Å": [1.392, 1.393, 1.394, 1.394, 1.394], "mean_distance_from_Na_to_its_6_nearest_O_Å": [2.204, 2.218, 2.232, 2.246, 2.26]}, "charge_0": {"plane": ["(0 0 1)", "(0 0 1)", null, "(0 1 0)", "(0 1 0)"], "change_in_formation_energy_meV": [125, 72, 0, -107, -230], "mean_distance_from_Na_to_its_6_nearest_O_Å": [2.178, 2.189, 2.201, 2.213, 2.226], "mean_distance_from_B_to_its_3_nearest_O_Å": [1.4, 1.401, 1.401, 1.401, 1.402]}, "charge_-1": {"plane": ["(0 0 1)", "(0 0 1)", null, "(0 1 0)", "(0 1 0)"], "change_in_formation_energy_meV": [110, 60, 0, -124, -262], "mean_distance_from_B_to_its_3_nearest_O_Å": [1.536, 1.536, 1.535, 1.535, 1.533], "mean_distance_from_Na_to_its_6_nearest_O_Å": [2.17, 2.181, 2.193, 2.205, 2.218]}, "(+1/0)_above_the_valence_band_eV": [0.195, 0.252, 0.313, 0.355, 0.396], "(0/-1)_above_the_valence_band_eV": [6.313, 6.316, 6.328, 6.311, 6.297], "notes": ["At +2%, (0/-1) lies in the conduction band, so the charge -1 isn't stable in the gap there, though the supercell holds it."]}, "uniaxial_stress_along_[1 1 0]_unless_another_is_named": {"strain_%": [-1.0, 0.0, 1.0], "stress_GPa": [-3.36, 0.0, 3.15], "volume_change_per_unit_strain": 0.65, "band_gap_eV": [6.59, 6.554, 6.438], "rise_of_the_valence_top_beyond_its_mean_slope_meV": [33, 0, 45], "charge_+1": {"direction": ["[1 0 -1]", null, "[0 1 -1]"], "change_in_formation_energy_meV": [51, 0, -52], "the_same_at_the_conduction_band_meV": [86, 0, -168], "mean_distance_from_B_to_its_3_nearest_O_Å": [1.393, 1.394, 1.394], "mean_distance_from_Na_to_its_6_nearest_O_Å": [2.226, 2.232, 2.238]}, "charge_0": {"direction": ["[1 -1 0]", null, "[1 1 0]"], "change_in_formation_energy_meV": [-4, 0, -79], "mean_distance_from_Na_to_its_6_nearest_O_Å": [2.197, 2.201, 2.208], "mean_distance_from_B_to_its_3_nearest_O_Å": [1.4, 1.401, 1.401]}, "charge_-1": {"direction": ["[1 -1 0]", null, "[1 1 0]"], "change_in_formation_energy_meV": [-35, 0, -137], "mean_distance_from_B_to_its_3_nearest_O_Å": [1.535, 1.535, 1.534], "mean_distance_from_Na_to_its_6_nearest_O_Å": [2.188, 2.193, 2.2]}, "(+1/0)_above_the_valence_band_eV": [0.258, 0.313, 0.286], "(0/-1)_above_the_valence_band_eV": [6.298, 6.328, 6.27]}}, "run_times": ["HSE06 relaxation and search for lower states of the perfect supercell, in the DFT code (160 atoms): 27 s on one H100.", "HSE06 relaxation and search for lower states, in the DFT code, 3 runs (160 atoms): 26 to 35 s each on one H100.", "HSE06 relaxations and searches for lower states under strain of the perfect supercell, in the DFT code (160 atoms): 40 s on one H100.", "HSE06 relaxations and searches for lower states under strain of the perfect supercell, in the DFT code, 7 runs (160 atoms): 38 to 85 s each on one H200.", "HSE06 relaxations and searches for lower states under strain, in the DFT code, 3 runs (160 atoms): 152 to 222 s each on one H100.", "DD-r²SCAN relaxation and search for lower states of the perfect supercell, in the DFT code (160 atoms): 33 s on one H200.", "DD-r²SCAN relaxation and search for lower states, in the DFT code, 3 runs (160 atoms): 34 to 57 s each on one H100.", "r²SCAN relaxation and search for lower states of the perfect supercell, in the DFT code (160 atoms): 104 s on 8 vCPUs (AMD EPYC).", "r²SCAN relaxation and search for lower states, in the DFT code, 3 runs (160 atoms): 177 to 340 s each on 8 vCPUs (AMD EPYC 9755)."]}